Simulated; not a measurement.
{"material": "amorphous Si₆₃Al₃₇ oxynitride with 27% N", "family": "silicate, aluminate and oxynitride glasses", "design": {"Al": 37, "Mg": 0, "Sr": 0, "La": 0, "Y": 0, "Sc": 0, "Ta": 0, "Ti": 0, "nitrogen": 27}, "nominal_atomic_percent": {"Si": 24.24, "Al": 14.24, "O": 44.91, "N": 16.61}, "method": "One small cell of this glass, which a learned potential quenched from the melt. r²SCAN in the DFT code relaxed the atoms without spin, in a cell whose volume the potential had set, and HSE06 was run on the result. A gap lies between a cell's highest filled and lowest empty levels at Γ, so tail and defect states count. The formation energy is from the elements' crystals and O₂ and N₂ molecules, with no correction. The quench is many orders of magnitude faster than any real melt's, and the glass has no hydrogen or pores, so a deposited film may be denser or lighter. This composition may crystallise, unmix or lose nitrogen when it is really melted.", "check_against_measurements": "None of these values has been checked against measurements.", "atoms_in_the_cell": {"Al": 11, "N": 13, "O": 35, "Si": 19}, "shows_crystalline_order": false, "formation_energy_ev_per_atom": -2.393, "r2scan_gap_ev": 3.66, "hse06_gap_ev": 4.578, "relaxation": {"converged": true, "steps": 14, "energy_change_ev": -0.11, "largest_force_left_ev_per_angstrom": 0.023}, "structure_from_the_learned_potential": {"cubic_cell_side_angstrom": 9.928, "positions_angstrom": {"Al": [[9.396, 0.024, 7.969], [1.686, 8.594, 5.727], [4.825, 1.146, 8.875], [9.502, 0.577, 3.93], [9.185, 5.398, 2.038], [4.607, 0.226, 4.322], [4.072, 8.495, 6.788], [4.996, 2.856, 3.029], [3.569, 3.135, 7.566], [7.225, 2.925, 1.197], [3.166, 6.158, 8.688]], "N": [[5.244, 2.706, 8.033], [8.849, 3.603, 1.862], [9.874, 0.799, 2.131], [7.404, 8.613, 1.755], [7.0, 7.603, 8.902], [9.45, 8.8, 9.613], [2.787, 7.248, 6.371], [3.742, 4.207, 2.56], [4.986, 9.161, 2.883], [5.44, 9.758, 0.153], [6.15, 1.629, 2.111], [6.116, 6.913, 3.736], [3.291, 9.705, 5.591]], "O": [[6.036, 3.216, 4.425], [8.719, 6.408, 0.689], [7.979, 8.897, 4.43], [5.982, 4.2, 1.393], [1.258, 3.09, 3.121], [8.389, 1.723, 4.523], [0.43, 1.414, 8.254], [3.044, 4.849, 7.388], [7.497, 2.789, 6.67], [3.183, 7.218, 3.299], [1.156, 2.698, 0.531], [6.148, 0.726, 5.28], [4.374, 7.479, 8.449], [8.684, 6.543, 3.267], [7.989, 9.729, 6.977], [1.778, 0.156, 0.213], [1.031, 0.636, 4.95], [3.665, 1.689, 3.939], [9.241, 6.546, 7.944], [7.119, 4.831, 8.331], [3.761, 4.999, 9.827], [3.073, 1.856, 8.812], [7.328, 6.327, 6.273], [4.791, 5.627, 5.696], [2.339, 4.906, 4.803], [5.074, 9.655, 7.74], [0.638, 8.722, 7.264], [2.662, 2.475, 6.24], [0.869, 7.906, 4.353], [5.797, 8.201, 5.937], [4.851, 6.651, 1.442], [1.676, 6.912, 9.136], [1.067, 8.169, 1.823], [7.489, 2.477, 9.417], [1.19, 5.668, 2.613]], "Si": [[7.584, 7.692, 3.225], [6.037, 9.905, 1.734], [7.634, 6.281, 7.9], [2.215, 4.403, 3.252], [8.06, 7.839, 0.355], [3.161, 5.701, 5.943], [4.736, 7.492, 2.823], [7.058, 9.341, 5.761], [6.029, 6.57, 5.372], [1.561, 7.275, 3.063], [0.245, 2.55, 1.901], [2.549, 1.295, 5.199], [4.572, 5.008, 1.278], [0.529, 9.496, 1.073], [7.059, 2.277, 5.2], [5.548, 8.527, 8.951], [6.829, 3.214, 8.125], [1.566, 1.585, 9.374], [0.407, 7.59, 8.501]]}}, "structure_relaxed_by_dft": {"cubic_cell_side_angstrom": 9.928, "positions_angstrom": {"Al": [[9.365, 0.016, 7.948], [1.705, 8.55, 5.751], [4.847, 1.135, 8.895], [9.668, 0.921, 3.846], [9.18, 5.41, 2.037], [4.598, 0.178, 4.333], [4.073, 8.475, 6.811], [5.03, 2.879, 3.04], [3.617, 3.154, 7.609], [7.232, 2.916, 1.191], [3.154, 6.135, 8.712]], "N": [[5.277, 2.711, 8.1], [8.86, 3.628, 1.813], [9.916, 0.888, 2.042], [7.399, 8.607, 1.781], [6.973, 7.569, 8.953], [9.439, 8.806, 9.61], [2.781, 7.225, 6.394], [3.754, 4.237, 2.578], [4.97, 9.135, 2.884], [5.431, 9.749, 0.186], [6.175, 1.633, 2.128], [6.088, 6.829, 3.717], [3.269, 9.706, 5.623]], "O": [[6.04, 3.229, 4.466], [8.75, 6.423, 0.682], [7.864, 8.775, 4.478], [5.979, 4.183, 1.397], [1.266, 3.128, 3.027], [8.358, 1.727, 4.51], [0.421, 1.392, 8.2], [3.038, 4.846, 7.406], [7.518, 2.759, 6.694], [3.175, 7.215, 3.32], [1.187, 2.739, 0.406], [6.135, 0.718, 5.304], [4.353, 7.46, 8.464], [8.67, 6.528, 3.275], [7.943, 9.665, 6.991], [1.782, 0.156, 0.169], [1.091, 0.829, 4.905], [3.719, 1.678, 3.96], [9.214, 6.553, 7.927], [7.156, 4.796, 8.394], [3.766, 4.95, 9.822], [3.083, 1.82, 8.764], [7.247, 6.286, 6.32], [4.748, 5.589, 5.679], [2.288, 4.907, 4.803], [5.062, 9.628, 7.776], [0.631, 8.714, 7.27], [2.746, 2.53, 6.24], [0.885, 7.961, 4.35], [5.728, 8.176, 5.916], [4.822, 6.65, 1.417], [1.649, 6.893, 9.131], [1.086, 8.216, 1.823], [7.539, 2.421, 9.429], [1.191, 5.706, 2.604]], "Si": [[7.556, 7.664, 3.25], [6.038, 9.91, 1.765], [7.61, 6.257, 7.931], [2.219, 4.44, 3.237], [8.061, 7.84, 0.375], [3.127, 5.674, 5.954], [4.721, 7.464, 2.815], [7.015, 9.304, 5.761], [5.986, 6.534, 5.358], [1.562, 7.308, 3.065], [0.277, 2.63, 1.759], [2.618, 1.338, 5.225], [4.58, 4.996, 1.276], [0.546, 9.518, 1.044], [7.041, 2.268, 5.23], [5.525, 8.498, 8.996], [6.874, 3.181, 8.16], [1.578, 1.562, 9.299], [0.383, 7.584, 8.511]]}}, "run_times": ["a learned potential's quench at 7 K/ps in LAMMPS, 4 melts to a run, 4 runs (400 to 403 atoms): 4,455 to 4,925 s each on 4 vCPUs (AMD EPYC).", "a learned potential's quench of 6 small cells in LAMMPS (78 atoms): 230 s on 4 vCPUs (AMD EPYC).", "r²SCAN relaxation, 6 runs (78 atoms): 15 to 64 s each on 16 vCPUs (Intel Xeon).", "r²SCAN single point, 6 runs (78 atoms): 6 to 14 s each on 16 vCPUs (AMD EPYC, Intel Xeon).", "HSE06 single point, 6 runs (78 atoms): 10 to 46 s each on 16 vCPUs (AMD EPYC, Intel Xeon)."]}